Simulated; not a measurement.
{"property": "segregation of a dopant, solute or vacancy to a planar fault", "host": "ZnO", "host_structure": "wurtzite", "fault": "inversion domain boundary of the type IDB* on (1 0 -1 0)", "guest": "Cu on a site of Zn, at a charge of −1", "series": ["Guests on sites of Zn at the inversion domain boundary of the type IDB* on (1 0 -1 0) in wurtzite ZnO"], "definition": "A segregation energy is that of the cell with the guest at a site, less that with it at the reference, 7.5 Å from the fault's middle. A negative one means that the fault binds the guest. The two elements change places across the boundary, and one side is shifted by c/2, so that as built no like atoms bond. The cell has a uniform background of opposite charge, and no free carriers. The record is for this charge alone, which needn't be the stable one.", "method": "r²SCAN, with plane waves and PAW, in a fixed periodic cell of 288 sites, in which the faults lie 17 Å apart and the guest 9.7 Å from its images. The learned potential PET-MAD, which knows no charge, relaxed 24 starts, with the guest or its neighbours pushed off each site. r²SCAN relaxed every atom, from each ideal site, shaken and without symmetry. The plane waves faded out smoothly about a cutoff of 540 eV, with Gaussian smearing of 0.01 eV, and energies are taken to zero width. The k-mesh was 2×2×1, shifted off Γ. The DFT code's search for lower electronic states ran on each final structure, and included magnetic ones. HSE06 and PBEsol repeated the main sites as single points on r²SCAN's structures, at 510 and 510 eV. The structures were scaled by 0.999 for PBEsol, which brings the pure host to that functional's own volume. There is no spin–orbit coupling, and no vibration or temperature. Neighbours are listed out to 2.40 Å, or to 1.22 times the nearest one's distance if that is more.", "known_errors": "No segregation energy has been checked against a measurement. Wider or longer cells moved ten guests' energies by 0.003 eV (3%) on average, and at most by 0.019. A search with about three times the starts, and harder shakes, changed one of 32 cases drawn at random by over 0.01 eV: an interstitial H, by 0.08. None of those guests had a lone pair.", "doubts": ["Some of these results are doubtful; see the notes after them."], "segregation_energy_on_the_site_nearest_the_fault's_middle_eV": {"r2SCAN": -0.155, "HSE06": -0.335, "PBEsol": -0.106}, "agreement": "The methods agree on the sign. They span 0.229, or 115% of their mean size.", "sites": [{"height_ang": -0.99, "segregation_energy_eV": {"r2SCAN": -0.155, "HSE06": -0.335, "PBEsol": -0.106}, "r2SCAN": {"without_the_guest": {"neighbours_ang": "2 O at 1.951, 1 O at 1.969, 1 O at 2.029", "bader_charge_e": 1.29}, "neighbours_ang": "2 O at 1.874, 1 O at 2.311", "move_off_the_site_ang": 0.6, "bader_charge_e": 0.68, "gap_on_a_mesh_that_misses_the_band_edges_eV": 0.36}}, {"height_ang": -1.89, "segregation_energy_eV": {"r2SCAN": 0.068, "HSE06": 0.113, "PBEsol": 0.062}, "r2SCAN": {"without_the_guest": {"neighbours_ang": "2 O at 1.952, 2 O at 1.980", "bader_charge_e": 1.3}, "neighbours_ang": "2 O at 1.992, 1 O at 2.011, 1 O at 2.099", "move_off_the_site_ang": 0.07, "bader_charge_e": 0.9, "moment_muB": 0.33, "gap_on_a_mesh_that_misses_the_band_edges_eV": 0.05}}, {"height_ang": -3.77, "segregation_energy_eV": {"r2SCAN": -0.008}, "r2SCAN": {"without_the_guest": {"neighbours_ang": "2 O at 1.969, 2 O at 1.976", "bader_charge_e": 1.29}, "neighbours_ang": "1 O at 2.006, 2 O at 2.021, 1 O at 2.105", "move_off_the_site_ang": 0.07, "bader_charge_e": 0.87, "moment_muB": 0.29, "gap_on_a_mesh_that_misses_the_band_edges_eV": 0.02}}, {"height_ang": -4.7, "segregation_energy_eV": {"r2SCAN": 0.009}, "r2SCAN": {"without_the_guest": {"neighbours_ang": "3 O at 1.970, 1 O at 1.979", "bader_charge_e": 1.29}, "neighbours_ang": "1 O at 1.995, 2 O at 2.042, 1 O at 2.064", "move_off_the_site_ang": 0.05, "bader_charge_e": 0.88, "moment_muB": 0.3, "gap_on_a_mesh_that_misses_the_band_edges_eV": 0.04}}, {"height_ang": -6.57, "segregation_energy_eV": {"r2SCAN": -0.003}, "r2SCAN": {"without_the_guest": {"neighbours_ang": "3 O at 1.970, 1 O at 1.978", "bader_charge_e": 1.29}, "neighbours_ang": "1 O at 1.994, 1 O at 2.048, 2 O at 2.054", "move_off_the_site_ang": 0.05, "bader_charge_e": 0.87, "moment_muB": 0.29, "gap_on_a_mesh_that_misses_the_band_edges_eV": 0.04}}, {"height_ang": -7.5, "role": "the reference", "stands_at_eV": 0.0, "r2SCAN": {"without_the_guest": {"neighbours_ang": "3 O at 1.970, 1 O at 1.979", "bader_charge_e": 1.29}, "neighbours_ang": "1 O at 1.993, 3 O at 2.052", "move_off_the_site_ang": 0.05, "bader_charge_e": 0.87, "moment_muB": 0.29, "gap_on_a_mesh_that_misses_the_band_edges_eV": 0.04}}], "clean_fault_r2SCAN": {"energy_mJ_per_m2": 167, "expansion_along_the_normal_ang": 0.059, "volume_for_each_site_ang3": 11.85}, "perfect_crystal_r2SCAN": {"space_group": "P6_3mc (186)", "unstrained_cell_to_which_the_indices_refer": {"a_ang": 3.236, "b_ang": 3.236, "c_ang": 5.212, "alpha": 90.0, "beta": 90.0, "gamma": 120.0}, "bulk_modulus_at_fixed_shape_and_sites_GPa": 150, "unstrained_gap_eV": 1.26}, "structures_r2SCAN": {"about": "The atoms are those nearest the guest, in Å from it, with z along the fault's normal.", "cell_ang": [[9.707, 0.0, 0.0], [0.0, 10.423, 0.0], [0.0, 0.0, 33.743]], "at_a_height_of_-0.99_ang": ["Cu 0.000 0.000 0.000", "O -1.280 0.371 -1.317", "O 0.479 -0.369 1.774", "O 1.965 0.302 -1.178", "Zn -1.175 0.319 2.559", "Zn -2.817 -0.285 -0.303", "Zn 0.437 -2.341 1.629", "Zn -1.188 2.347 -1.210", "O 0.407 -2.963 -0.174", "O 0.399 3.044 -0.334", "Zn 1.967 2.253 -1.177", "O -2.815 -0.270 1.683", "Zn 2.077 0.336 2.585", "Zn -1.201 -0.352 -3.108", "Zn 0.418 2.934 1.608", "Zn -1.221 -2.937 -1.195", "Zn 3.566 -0.284 -0.305", "Zn 1.989 -0.325 -3.000"], "at_the_reference": ["Cu 0.000 0.000 0.000", "O 0.000 0.657 -1.882", "O 1.663 0.656 1.008", "O -1.663 0.656 1.008", "O 0.000 -2.053 0.045", "Zn 0.000 -2.595 -1.815", "Zn 0.000 2.609 -1.802", "Zn 1.613 -0.002 -2.740", "Zn -1.613 -0.002 -2.740", "Zn 1.614 -2.589 0.976", "Zn -1.614 -2.589 0.976", "Zn 1.606 2.601 0.972", "Zn -1.606 2.601 0.972", "Zn 3.218 0.005 0.049", "Zn -3.218 0.005 0.049", "Zn 1.613 0.005 2.832", "Zn -1.613 0.005 2.832", "O 0.000 3.273 0.048"]}, "notes_on_the_results": {"doubts": ["At some sites the cell has almost no gap, so a level is partly filled, and the guest needn't have the cell's charge."]}, "run_times": ["r²SCAN relaxation of the perfect crystal, in the DFT code (4 atoms): 13 s on 8 vCPUs (AMD EPYC).", "a search of a boundary's structures on the learned potential PET-MAD (48 atoms): 48 s on 16 vCPUs (Intel Xeon).", "r²SCAN relaxation of a fault, with single points of it and of the perfect crystal, in the DFT code (48 atoms): 242 s on 16 vCPUs (AMD EPYC).", "a search of a guest's sites and forms on the learned potential PET-MAD (288 atoms): 146 s on 16 vCPUs (Intel Xeon).", "r²SCAN runs of the wide cell without a guest, in the DFT code, 2 runs (288 atoms): 14 to 182 s each on 16 vCPUs (AMD EPYC, AMD EPYC 9R45).", "r²SCAN relaxation and single point of a guest at one site, in the DFT code, 6 runs (288 atoms): 3,127 to 10,771 s each on 16 vCPUs (AMD EPYC, Intel Xeon).", "HSE06 single points on r²SCAN's structures, in the DFT code (288 atoms): 232 s on one H100.", "PBEsol search for the perfect crystal's volume, in the DFT code (4 atoms): 4 s on 8 vCPUs (AMD EPYC).", "PBEsol single points on r²SCAN's structures, in the DFT code, 3 runs (288 atoms): 760 to 1,574 s each on 16 vCPUs (Intel Xeon 6975P-C, Intel Xeon Platinum 8488C)."]}